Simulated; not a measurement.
{"material": "R-3m AgScO₂(01-12) on Fd-3m Si(110)", "family": "junctions of semiconductors and insulators", "design": {"substrate": "Si", "film": "AgScO2", "fit": 1}, "method": "One abrupt interface between two stoichiometric slabs in vacuum, at 0 K, with the film strained to the substrate. Indices are on the axes of each space group's standard setting. Each crystal was relaxed beforehand in r²SCAN+rVV10 in VASP. The learned potential PET-MAD ranked its faces and endings, and with D3 chose the arrangement, and but for magnetic metals and some other magnets set the film's thinning and inner displacements and each slab's far face, which DFT holds as they are. r²SCAN+rVV10 in our DFT code (PAW, 480 eV, dipole correction) relaxed up to 6 Å on each side of the interface, and the same atoms of each slab alone, for up to three pairs of endings. The values are those of the pair with the highest work of separation less the cost of its two cuts, which is the potential's less what the bare slabs gain in DFT. Band edges are those of the unstrained bulk crystals in HSE06, plus any spin–orbit shift from r²SCAN in VASP, lined up by the atoms' potentials in each slab's middle, and followed to the interface along any field there.", "check_against_measurements": {"summary": "The valence offsets were compared with published measurements on 103 pairs, whatever face was measured, and the conduction offsets on 40, many of them derived from measured gaps. They were 0.91 and 0.93 eV off (root mean square). Half of the valence offsets were within 0.38 eV, but 19 missed by over 1 eV, and the worst by 3.9 eV. Sorted afterwards, those with a face that is said to be made neutral by a partly filled plane, or with a warning of a field, did no better than predicting no change, and those with a gap of over 6 eV were about 1.2 eV off. The work and the dipole are unchecked. About a fifth of the library was added after this comparison: most of its magnets, ordered alloys and semimetals, every crystal of over 24 atoms, and those with Pr, Nd or a noble gas.", "properties": {"valence offset": {"bar": "missed, with a mean error in a change of 0.92 eV, against a bar of 0.35 and 1.76 for predicting no change", "least_change_taken_as_resolved": "0.95 eV"}, "conduction offset": {"bar": "missed, with a mean error in a change of 0.70 eV, against a bar of 0.35 and 1.42 for predicting no change", "least_change_taken_as_resolved": "0.95 eV"}}}, "known_limit": "Our DFT code often warns that a k-mesh, which is shifted off Γ, lacks the crystal's symmetry. For 107 bulk crystals with that warning, the HSE06 gaps were within 0.1 eV of VASP's. Its effect on the slabs is untested.", "warnings": ["Nothing tests how far the two crystals would react in time, or whether this interface could be grown. Other faces, endings or oxygen contents can give very different values."], "caution": "Some of these results are doubtful; see the notes after them.", "substrate": {"formula": "Si", "space_group": "Fd-3m", "lattice_lengths_A": [5.431, 5.431, 5.431], "face": "(110)", "cells_in_the_ending": 1, "outer_planes_before_relaxing": "Si₂, Si₂ at 1.9 Å", "hse06_gap_eV": 1.12, "r2scan_rvv10_gap_without_spin_orbit_coupling_eV": 0.72, "spin_orbit_coupling_included": false, "bare_ionisation_energy_eV": 5.51, "bare_electron_affinity_eV": 4.39}, "film": {"formula": "AgScO2", "space_group": "R-3m", "lattice_lengths_A": [3.199, 3.199, 18.572], "face": "(01-12)", "cells_in_the_ending": 1, "outer_planes_before_relaxing": "O, AgSc at 0.6 Å, O at 1.2 Å, O at 2.7 Å", "on_the_relaxed_bare_face": "each element's outermost atom lies at a depth of 0.0 Å for O, 0.5 Å for Ag and 0.5 Å for Sc", "note": "The lattice lengths are the unstrained crystal's, and the bare levels the strained film's.", "hse06_gap_eV": 3.52, "r2scan_rvv10_gap_without_spin_orbit_coupling_eV": 2.52, "spin_orbit_coupling_included": true, "bare_ionisation_energy_eV": 5.99, "bare_electron_affinity_eV": 2.47}, "fit": "3 cells of AgScO₂(01-12) on 3 of Si(110), with [01-1-1] along [1-1-2], in 62.6 Å² and 162 atoms; the film is strained by +3.0% and −2.0% in the plane and −0.7% along its normal", "values": {"valence_offset_eV": -2.13, "conduction_offset_eV": 0.28, "work_of_separation_J_per_m2": 2.05, "shortest_distance_across_A": 1.67, "interface_dipole_eV": -1.65, "alignment": "straddling (type I), with the lower conduction edge in Si and the higher valence edge in Si"}, "standard_errors": {}, "definitions": {"valence_offset_eV": "The film's valence edge less the substrate's.", "conduction_offset_eV": "The film's conduction edge less the substrate's.", "work_of_separation_J_per_m2": "The energy to part the interface into two relaxed slabs, with the film still strained.", "shortest_distance_across_A": "The shortest distance between an atom of the substrate and one of the film.", "interface_dipole_eV": "How far joining raises the film's levels against the substrate's, from where a common vacuum level puts them."}, "search": ["the learned potential PET-MAD, with D3's dispersion, relaxed 32 placings, and has a work of separation of 2.11 J/m² for this one", "Si ends, before relaxing and in one cell of its face, in Si₂, Si₂ at 1.9 Å", "AgScO₂ ends, before relaxing and in one cell of its face, in O, AgSc at 0.6 Å, O at 1.2 Å, O at 2.7 Å", "the far face of Si, away from the interface, is capped with hydrogen, which the count of atoms includes"], "other_endings": [], "bonding": "shortest distance across 1.67 Å (O–Si, the film's atom first); contacts within 1.17 times their covalent radii and 0.7 Å of both atoms' shortest: O–Si 4.8 per nm² at 1.67–1.71 Å, Ag–Si 6.4 per nm² at 2.48–2.62 Å, Sc–Si 1.6 per nm² at 3.08 Å", "structure": {"cell_A": [[3.84, 5.431, 0.0], [-7.681, 5.431, 0.0], [0.0, 0.0, 56.0]], "symbols": "Si Si Si Si Si Si Si Si Si Si Si Si Si Si Si Si Si Si Si Si Si Si Si Si H H Si Si Si Si Si Si Si Si Si Si Si Si Si Si Si Si Si Si Si Si Si Si Si Si H H Si Si Si Si Si Si Si Si Si Si Si Si Si Si Si Si Si Si Si Si Si Si Si Si H H O Ag Sc O O Ag Sc O O Ag Sc O O Ag Sc O O Ag Sc O O Ag Sc O O Ag Sc O O Ag Sc O O Ag Sc O O Ag Sc O O Ag Sc O O Ag Sc O O Ag Sc O O Ag Sc O O Ag Sc O O Ag Sc O O Ag Sc O O Ag Sc O O Ag Sc O O Ag Sc O O Ag Sc O", "substrate_atoms": 78, "positions_from_the_learned_potential_A": [[-3.83, 6.79, 8.68], [-1.91, 5.45, 8.68], [-5.75, 4.08, 10.58], [-3.83, 8.15, 10.58], [-3.84, 6.79, 12.49], [-1.92, 5.44, 12.49], [-1.92, 9.5, 14.41], [-3.84, 8.15, 14.41], [-3.84, 6.79, 16.33], [-1.92, 5.43, 16.33], [-5.76, 4.07, 18.25], [-3.84, 8.15, 18.25], [-3.84, 6.79, 20.17], [-1.92, 5.43, 20.17], [-1.92, 9.5, 22.09], [-3.84, 8.15, 22.09], [-3.84, 6.79, 24.01], [-1.92, 5.43, 24.01], [-1.96, 9.52, 25.97], [-3.86, 8.14, 25.88], [-3.88, 6.73, 27.73], [-1.93, 5.44, 27.8], [-1.98, 9.29, 29.79], [-3.9, 7.94, 29.65], [-3.83, 7.65, 7.46], [-1.91, 4.58, 7.46], [0.01, 1.35, 8.68], [-5.75, 5.45, 8.68], [1.93, 4.08, 10.58], [0.01, 2.72, 10.58], [0.0, 1.36, 12.49], [-5.76, 5.44, 12.49], [1.92, 4.07, 14.41], [0.0, 2.72, 14.41], [0.0, 1.36, 16.33], [-5.76, 5.43, 16.33], [1.92, 4.07, 18.25], [0.0, 2.72, 18.25], [-0.0, 1.36, 20.17], [-5.76, 5.43, 20.17], [1.92, 4.07, 22.09], [0.0, 2.72, 22.09], [0.0, 1.36, 24.01], [-5.76, 5.43, 24.01], [1.93, 4.07, 25.9], [0.02, 2.7, 25.97], [0.0, 1.44, 27.99], [-5.81, 5.42, 27.95], [2.04, 4.1, 29.68], [-0.02, 2.89, 29.92], [0.01, 2.22, 7.46], [-5.75, 4.58, 7.46], [0.01, 6.79, 8.68], [1.93, 5.45, 8.68], [-1.91, 4.08, 10.58], [-3.83, 2.72, 10.58], [0.0, 6.79, 12.49], [1.92, 5.44, 12.49], [-1.92, 4.07, 14.41], [0.0, 8.15, 14.41], [-0.0, 6.79, 16.33], [1.92, 5.43, 16.33], [-1.92, 4.07, 18.25], [-3.84, 2.72, 18.25], [-0.0, 6.79, 20.17], [1.92, 5.43, 20.17], [-1.92, 4.07, 22.09], [-3.84, 2.72, 22.09], [0.0, 6.79, 24.01], [1.92, 5.43, 24.01], [-1.91, 4.05, 25.92], [-3.86, 2.74, 25.91], [0.02, 6.74, 27.77], [1.97, 5.46, 27.78], [-2.02, 4.22, 29.8], [-3.76, 2.68, 29.64], [0.01, 7.65, 7.46], [1.93, 4.58, 7.46], [0.09, 7.03, 48.54], [-1.08, 5.39, 48.05], [-1.82, 1.62, 48.01], [-2.27, 3.7, 47.66], [-1.89, 1.51, 45.99], [0.78, 5.29, 45.47], [-2.4, 3.52, 45.55], [-0.39, 3.64, 44.99], [-2.63, 3.18, 43.48], [0.03, 6.96, 42.91], [-0.61, 3.34, 42.91], [-1.16, 5.3, 42.34], [-0.88, 2.94, 40.84], [1.78, 6.72, 40.28], [-1.42, 4.91, 40.28], [0.59, 5.07, 39.71], [0.87, 2.7, 38.21], [-2.87, 2.86, 37.64], [0.33, 4.67, 37.64], [-0.21, 6.64, 37.07], [0.09, 4.36, 35.55], [-1.06, 2.7, 34.92], [-0.42, 6.33, 35.04], [1.62, 6.47, 34.31], [1.79, 4.06, 33.07], [0.42, 2.33, 32.3], [1.2, 5.92, 32.36], [0.21, 7.31, 31.09], [-2.47, 8.85, 48.54], [-3.64, 7.2, 48.05], [-4.38, 3.43, 48.01], [-4.83, 5.51, 47.66], [-4.45, 3.33, 45.99], [-1.78, 7.1, 45.47], [-4.96, 5.33, 45.55], [-2.95, 5.45, 44.99], [-5.19, 4.99, 43.48], [-2.54, 8.77, 42.91], [-3.17, 5.15, 42.91], [-3.72, 7.11, 42.34], [-3.44, 4.75, 40.84], [-0.78, 8.53, 40.28], [-3.98, 6.72, 40.28], [-1.97, 6.88, 39.71], [-1.69, 4.51, 38.21], [-5.43, 4.67, 37.64], [-2.23, 6.48, 37.64], [-2.78, 8.45, 37.07], [-2.45, 6.18, 35.53], [-3.59, 4.51, 34.93], [-3.02, 8.11, 35.02], [-0.95, 8.31, 34.36], [-0.69, 5.95, 33.04], [-1.8, 4.06, 32.37], [-1.33, 7.81, 32.45], [-5.82, 4.26, 31.44], [2.65, 5.22, 48.54], [1.48, 3.58, 48.05], [-6.94, 5.24, 48.01], [0.29, 1.89, 47.66], [-7.01, 5.14, 45.99], [-4.34, 8.92, 45.47], [0.16, 1.71, 45.55], [-5.51, 7.26, 44.99], [-0.07, 1.37, 43.48], [2.59, 5.15, 42.91], [-5.73, 6.96, 42.91], [1.4, 3.49, 42.34], [-6.0, 6.56, 40.84], [-3.34, 10.34, 40.28], [1.14, 3.1, 40.28], [-4.53, 8.69, 39.71], [-4.25, 6.32, 38.21], [-0.31, 1.05, 37.64], [-4.79, 8.29, 37.64], [2.35, 4.83, 37.07], [-5.02, 7.96, 35.54], [-6.23, 6.31, 34.96], [2.12, 4.5, 35.03], [-3.54, 10.09, 34.28], [-3.25, 7.71, 32.98], [-3.46, 5.93, 31.15], [-3.96, 9.48, 32.36], [2.5, 5.13, 30.9]], "relaxed_positions_A": [[-3.83, 6.79, 8.68], [-1.91, 5.45, 8.68], [-5.75, 4.08, 10.58], [-3.83, 8.15, 10.58], [-3.84, 6.79, 12.49], [-1.92, 5.44, 12.49], [-1.92, 9.5, 14.41], [-3.84, 8.15, 14.41], [-3.84, 6.79, 16.33], [-1.92, 5.43, 16.33], [-5.76, 4.07, 18.25], [-3.84, 8.15, 18.25], [-3.84, 6.79, 20.17], [-1.92, 5.43, 20.17], [-1.92, 9.5, 22.09], [-3.84, 8.15, 22.09], [-3.84, 6.79, 24.01], [-1.92, 5.43, 24.01], [-1.96, 9.52, 25.97], [-3.86, 8.15, 25.89], [-3.89, 6.74, 27.74], [-1.94, 5.44, 27.81], [-1.97, 9.29, 29.79], [-3.9, 7.92, 29.7], [-3.83, 7.65, 7.46], [-1.91, 4.58, 7.46], [0.01, 1.35, 8.68], [-5.75, 5.45, 8.68], [1.93, 4.08, 10.58], [0.01, 2.72, 10.58], [0.0, 1.36, 12.49], [-5.76, 5.44, 12.49], [1.92, 4.07, 14.41], [0.0, 2.72, 14.41], [0.0, 1.36, 16.33], [-5.76, 5.43, 16.33], [1.92, 4.07, 18.25], [0.0, 2.72, 18.25], [0.0, 1.36, 20.17], [-5.76, 5.43, 20.17], [1.92, 4.07, 22.09], [0.0, 2.72, 22.09], [0.0, 1.36, 24.01], [-5.76, 5.43, 24.01], [1.92, 4.07, 25.9], [0.0, 2.7, 25.98], [-0.0, 1.43, 28.0], [-5.81, 5.41, 27.96], [2.04, 4.08, 29.7], [-0.06, 2.9, 29.94], [0.01, 2.22, 7.46], [-5.75, 4.58, 7.46], [0.01, 6.79, 8.68], [1.93, 5.45, 8.68], [-1.91, 4.08, 10.58], [-3.83, 2.72, 10.58], [0.0, 6.79, 12.49], [1.92, 5.44, 12.49], [-1.92, 4.07, 14.41], [0.0, 8.15, 14.41], [0.0, 6.79, 16.33], [1.92, 5.43, 16.33], [-1.92, 4.07, 18.25], [-3.84, 2.72, 18.25], [0.0, 6.79, 20.17], [1.92, 5.43, 20.17], [-1.92, 4.07, 22.09], [-3.84, 2.72, 22.09], [0.0, 6.79, 24.01], [1.92, 5.43, 24.01], [-1.92, 4.05, 25.92], [-3.86, 2.74, 25.91], [0.01, 6.73, 27.76], [1.95, 5.44, 27.79], [-2.05, 4.21, 29.8], [-3.77, 2.67, 29.63], [0.01, 7.65, 7.46], [1.93, 4.58, 7.46], [0.15, 7.1, 48.55], [-1.01, 5.46, 48.07], [-1.75, 1.69, 48.03], [-2.2, 3.77, 47.68], [-1.83, 1.58, 46.0], [0.85, 5.36, 45.49], [-2.33, 3.59, 45.57], [-0.32, 3.71, 45.01], [-2.56, 3.25, 43.5], [0.09, 7.03, 42.93], [-0.55, 3.41, 42.93], [-1.09, 5.37, 42.36], [-0.81, 3.01, 40.86], [1.84, 6.79, 40.29], [-1.36, 4.98, 40.29], [0.66, 5.14, 39.72], [0.94, 2.77, 38.22], [-2.81, 2.93, 37.66], [0.4, 4.74, 37.65], [-0.15, 6.71, 37.08], [0.14, 4.4, 35.6], [-1.0, 2.75, 34.89], [-0.37, 6.36, 35.04], [1.65, 6.51, 34.35], [1.83, 4.1, 33.1], [0.47, 2.39, 32.3], [1.25, 5.97, 32.36], [0.21, 7.27, 31.07], [-2.41, 8.92, 48.55], [-3.57, 7.27, 48.07], [-4.31, 3.5, 48.03], [-4.76, 5.58, 47.68], [-4.39, 3.4, 46.0], [-1.71, 7.17, 45.49], [-4.89, 5.4, 45.57], [-2.88, 5.52, 45.01], [-5.12, 5.06, 43.5], [-2.47, 8.84, 42.93], [-3.11, 5.22, 42.93], [-3.65, 7.18, 42.36], [-3.37, 4.82, 40.86], [-0.72, 8.6, 40.29], [-3.92, 6.79, 40.29], [-1.9, 6.95, 39.72], [-1.62, 4.58, 38.22], [-5.37, 4.74, 37.66], [-2.16, 6.55, 37.65], [-2.71, 8.52, 37.08], [-2.41, 6.21, 35.58], [-3.54, 4.55, 34.91], [-2.97, 8.15, 35.01], [-0.91, 8.34, 34.38], [-0.64, 5.97, 33.07], [-1.79, 4.1, 32.35], [-1.3, 7.82, 32.43], [-5.81, 4.27, 31.45], [2.71, 5.29, 48.55], [1.55, 3.65, 48.07], [-6.87, 5.31, 48.03], [0.36, 1.96, 47.68], [-6.95, 5.21, 46.0], [-4.27, 8.99, 45.49], [0.23, 1.78, 45.57], [-5.44, 7.33, 45.01], [-0.0, 1.44, 43.5], [2.65, 5.22, 42.93], [-5.67, 7.03, 42.93], [1.47, 3.56, 42.36], [-5.93, 6.63, 40.86], [-3.28, 10.41, 40.29], [1.21, 3.17, 40.29], [-4.46, 8.76, 39.72], [-4.18, 6.39, 38.22], [-0.25, 1.12, 37.66], [-4.72, 8.36, 37.65], [2.41, 4.9, 37.08], [-4.98, 8.0, 35.59], [-6.18, 6.37, 34.92], [2.17, 4.55, 35.02], [-3.49, 10.13, 34.31], [-3.22, 7.75, 33.02], [-3.5, 5.92, 31.16], [-3.91, 9.52, 32.34], [2.5, 5.13, 30.9]], "largest_force_eV_per_A": 0.063}, "notes_on_the_results": {"warnings": ["Alone, the slab of Si has states deep in its gap, as a face that isn't fully reconstructed does. Its bare levels, the dipole and the work may therefore be far from a real surface's, and so may the line-up where the crystals hardly bond.", "The joined cell has rearranged, moving an atom of O in AgScO₂ by 1.7 Å, and another search could end elsewhere.", "The crystals have begun to react or mix, and the values include that. These atoms have lost at least half of their shortest bonds to their own crystal, and are bonded to the other: 3 Ag of AgScO₂ (from O to Si)."]}, "run_times": ["structure search with the learned potential PET-MAD and D3 (162 atoms): 348 s on 16 vCPUs (AMD EPYC).", "r²SCAN+rVV10 potentials and edges of a bulk crystal in our DFT code, 2 runs (2 to 4 atoms): 5 s each on 16 vCPUs (AMD EPYC, Intel Xeon).", "HSE06 band edges of a bulk crystal in our DFT code, 2 runs (2 to 4 atoms): 6 to 9 s each on 16 vCPUs (AMD EPYC, Intel Xeon).", "r²SCAN+rVV10 relaxation of a slab in our DFT code, 3 runs (78 to 162 atoms): 60 to 618 s each on 16 vCPUs (AMD EPYC, Intel Xeon).", "r²SCAN+rVV10 single point of a slab in our DFT code, 3 runs (78 to 162 atoms): 26 to 155 s each on 16 vCPUs (AMD EPYC, Intel Xeon)."]}